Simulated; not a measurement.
{"material": "I4/mmm MoSi₂(001) on P6₃/mmc InGaO₃(10-12)", "family": "metals on semiconductors and insulators", "design": {"substrate": "InGaO3", "film": "MoSi2", "fit": 1}, "method": "One abrupt interface between two stoichiometric slabs in vacuum, at 0 K, with the film strained to the substrate. Each crystal was relaxed beforehand in r²SCAN+rVV10 in VASP. The learned potential PET-MAD ranked its faces and endings, and with D3 chose the arrangement, and but for a ferromagnet set the film's thinning and inner displacements and each slab's far face, which DFT holds as they are. r²SCAN+rVV10 in our DFT code (PAW, 480 eV, dipole correction) relaxed up to 6 Å on each side of the interface, and the same atoms of each slab alone, for up to three pairs of endings. The values are those of the pair with the highest work of separation less what its two cuts cost in the potential. Band edges are those of the unstrained bulk crystals in HSE06, plus any spin–orbit shift from r²SCAN in VASP, lined up by the atoms' potentials in each slab's middle, and followed to the interface along any field there.", "check_against_measurements": {"summary": "The barriers were compared with published measurements on 249 pairs, whatever face was measured and with a pair's two barriers related by its measured gap, and were 0.45 eV off for electrons and 0.53 for holes (root mean square), with the largest misses on wide gaps. Their differences between two substrates under one metal beat predicting none, though for electrons only narrowly without the gaps of over 5 eV, but those between two metals on one substrate didn't: they were 0.44 eV off against 0.38, though 70% of those measured at 0.2 eV or more had the right sign. The works were compared with those of 62 pairs, mostly from liquid drops on ceramics or glass and then raised by 28% (the median by which the solid metals' calculated surface energies exceed their liquids' measured surface tensions), and were 0.76 J/m² too high on average, most of all on nitrides, SiC and diamond, and their differences were worse than predicting none (1.04 against 0.54 J/m²). The dipole is unchecked. Where two metals' barriers were calculated to differ by 0.65 eV or more, the measured difference was typically a third of that, so a ranking of metals is the calculation's, and may not hold in real contacts. The 25 electron barriers that were calculated at 0.6 eV or less, with 1.5 eV or more for holes, were 0.5 eV too low on average. About a fifth of the library was added after this comparison: most of its magnets, ordered alloys and semimetals, every crystal of over 24 atoms, and those with Pr, Nd or a noble gas. Eleven electron barriers with those metals, seven of them Cr's, were then 0.77 eV off, or 0.43 without Cr on BN, which was 2.2 eV too low. Three more were stopped unfinished.", "properties": {"electron barrier": {"bar": "missed, with an error in a change of substrate of 0.63 eV, against a bar of 0.40 and 1.31 for predicting no change", "least_change_taken_as_resolved": "0.65 eV"}, "hole barrier": {"bar": "missed, with an error in a change of substrate of 0.80 eV, against a bar of 0.40 and 1.71 for predicting no change", "least_change_taken_as_resolved": "0.8 eV"}}, "failed": {"a barrier's change between two metals on one substrate": "an error of 0.44 eV, against a bar of 0.40 and 0.38 for predicting no change", "work of separation": "an error in a change of 1.04 J/m², against a bar of 0.45 and 0.54 for predicting no change"}}, "warnings": ["Nothing tests whether the two crystals would react, or whether this interface could be grown. Other faces, endings or oxygen contents can give very different values."], "caution": "Some of these results are doubtful; see the notes after them.", "substrate": {"formula": "InGaO3", "space_group": "P6_3/mmc", "lattice_lengths_A": [3.322, 3.322, 12.027], "face": "(10-12)", "cells_in_the_ending": 1, "outer_planes_before_relaxing": "O₂, GaO at 0.9 Å, In₂ at 1.3 Å, GaO at 1.7 Å", "hse06_gap_eV": 3.3, "spin_orbit_coupling_included": true, "bare_ionisation_energy_eV": 9.22, "bare_electron_affinity_eV": 5.92}, "film": {"formula": "MoSi2", "space_group": "I4/mmm", "lattice_lengths_A": [3.198, 3.198, 7.817], "face": "(001)", "cells_in_the_ending": 1, "outer_planes_before_relaxing": "Si, Mo at 1.3 Å, Si at 2.6 Å", "bare_work_function_eV": 4.65}, "fit": "4 cells of MoSi₂(001) on 1 of InGaO₃(10-12), with [100] along [1-210], in 44.3 Å² and 106 atoms; the film is strained by +4.2% and +3.9% in the plane and −0.6% along its normal", "values": {"electron_barrier_eV": -0.1, "hole_barrier_eV": 3.39, "work_of_separation_J_per_m2": 2.29, "shortest_distance_across_A": 1.63, "interface_dipole_eV": -1.18}, "standard_errors": {"electron_barrier_eV": 0.2, "hole_barrier_eV": 0.2}, "definitions": {"electron_barrier_eV": "The substrate's conduction edge less the Fermi level.", "hole_barrier_eV": "The Fermi level less the substrate's valence edge.", "work_of_separation_J_per_m2": "The energy to part the interface into two relaxed slabs, with the film still strained.", "shortest_distance_across_A": "The shortest distance between an atom of the substrate and one of the film.", "interface_dipole_eV": "How far joining raises the film's levels against the substrate's, from where a common vacuum level puts them.", "standard_errors": "Rough allowances for tied endings, a field in a slab or charge in r²SCAN's bands. They aren't statistical, and leave out the method's own error."}, "search": ["the learned potential PET-MAD, with D3's dispersion, relaxed 32 placings, and has a work of separation of 2.29 J/m² for this one", "InGaO₃ ends, before relaxing and in one cell of its face, in O₂, GaO at 0.9 Å, In₂ at 1.3 Å, GaO at 1.7 Å", "MoSi₂ ends, before relaxing and in one cell of its face, in Si, Mo at 1.3 Å, Si at 2.6 Å"], "other_endings": [], "bonding": "shortest distance across 1.63 Å (Si–O, the film's atom first); contacts within 1.17 times their covalent radii and 0.7 Å of both atoms' shortest: Si–O 4.5 per nm² at 1.63–1.73 Å, Si–In 6.8 per nm² at 2.68–2.92 Å", "structure": {"cell_A": [[3.322, 0.0, 0.0], [0.0, 13.332, 0.0], [0.0, 0.0, 43.2]], "symbols": "O O Ga O In In O Ga O O O O Ga O In In O Ga O O O O Ga O In In O Ga O O O O Ga O In In O Ga O O O O Ga O In In O Ga O O O O Ga O In In O Ga O O O O Ga O In In O Ga O O Si Mo Si Si Mo Si Si Mo Si Si Mo Si Si Mo Si Si Mo Si Si Mo Si Si Mo Si Si Mo Si Si Mo Si Si Mo Si Si Mo Si", "substrate_atoms": 70, "positions_from_the_learned_potential_A": [[1.64, 6.36, 6.88], [1.66, 2.35, 7.17], [0.0, 2.12, 7.83], [3.32, 10.96, 7.65], [3.31, 5.93, 7.92], [1.66, 12.19, 8.31], [3.32, 0.28, 8.48], [0.0, 9.48, 8.77], [3.32, 7.76, 9.35], [0.0, 3.12, 9.47], [1.66, 10.02, 9.53], [1.67, 5.36, 9.44], [1.66, 3.62, 10.27], [1.66, 12.45, 10.45], [1.66, 7.05, 10.72], [0.0, 0.51, 10.75], [1.66, 1.82, 11.16], [1.66, 10.68, 11.31], [1.66, 8.87, 12.0], [1.66, 4.42, 12.04], [0.0, 11.05, 12.1], [3.32, 6.61, 12.04], [3.32, 4.83, 12.91], [0.0, 0.34, 12.93], [0.0, 8.37, 13.34], [1.66, 1.7, 13.34], [3.32, 3.06, 13.76], [0.0, 11.91, 13.78], [0.0, 10.14, 14.62], [0.0, 5.65, 14.64], [1.66, 12.32, 14.64], [1.66, 7.83, 14.66], [1.66, 6.07, 15.51], [1.66, 1.58, 15.53], [1.66, 9.61, 15.94], [0.0, 2.94, 15.94], [1.66, 4.3, 16.35], [1.66, 13.15, 16.37], [1.66, 11.38, 17.22], [1.66, 6.9, 17.24], [0.0, 0.23, 17.24], [3.32, 9.07, 17.26], [3.32, 7.31, 18.1], [0.0, 2.82, 18.12], [0.0, 10.85, 18.53], [1.66, 4.18, 18.53], [3.32, 5.55, 18.95], [0.0, 1.06, 18.97], [0.0, 12.64, 19.87], [3.32, 8.15, 19.81], [1.66, 1.47, 19.85], [1.66, 10.36, 19.85], [1.66, 8.6, 20.65], [1.66, 4.07, 20.78], [1.66, 12.09, 21.16], [3.32, 5.52, 21.07], [1.66, 6.81, 21.48], [1.66, 2.28, 21.55], [1.67, 0.53, 22.49], [1.66, 9.3, 22.37], [0.0, 2.63, 22.46], [0.0, 11.61, 22.55], [3.32, 9.9, 23.38], [3.32, 5.54, 23.29], [0.0, 0.03, 23.82], [1.66, 7.12, 23.62], [3.32, 8.24, 24.28], [3.32, 3.84, 23.85], [1.66, 3.4, 24.64], [1.66, 10.48, 24.6], [1.65, 6.76, 36.32], [3.31, 8.42, 35.14], [1.65, 6.76, 33.87], [3.31, 5.09, 32.6], [1.65, 6.76, 31.33], [3.31, 8.45, 30.02], [1.65, 6.77, 28.76], [3.31, 8.45, 27.46], [1.65, 6.59, 26.34], [1.65, 3.42, 36.32], [3.31, 5.09, 35.14], [1.65, 3.43, 33.87], [3.31, 1.76, 32.6], [1.65, 3.43, 31.33], [3.31, 5.09, 30.06], [1.65, 3.4, 28.83], [3.31, 5.02, 27.56], [1.65, 3.4, 26.36], [1.65, 0.09, 36.32], [3.31, 1.76, 35.14], [1.65, 0.09, 33.87], [3.31, 11.76, 32.6], [1.65, 0.09, 31.33], [3.31, 1.74, 30.05], [1.65, 0.1, 28.76], [3.31, 1.75, 27.52], [1.65, 0.12, 26.2], [1.65, 10.09, 36.32], [3.31, 11.76, 35.14], [1.65, 10.09, 33.87], [3.31, 8.43, 32.6], [1.65, 10.09, 31.33], [3.31, 11.76, 30.04], [1.65, 10.1, 28.74], [3.31, 11.81, 27.52], [1.65, 10.22, 26.21]], "relaxed_positions_A": [[1.64, 6.36, 6.88], [1.66, 2.35, 7.17], [0.0, 2.12, 7.83], [3.32, 10.96, 7.65], [3.31, 5.93, 7.92], [1.66, 12.19, 8.31], [3.32, 0.28, 8.48], [0.0, 9.48, 8.77], [3.32, 7.76, 9.35], [0.0, 3.12, 9.47], [1.66, 10.02, 9.53], [1.67, 5.36, 9.44], [1.66, 3.62, 10.27], [1.66, 12.45, 10.45], [1.66, 7.05, 10.72], [0.0, 0.51, 10.75], [1.66, 1.82, 11.16], [1.66, 10.68, 11.31], [1.66, 8.87, 12.0], [1.66, 4.42, 12.04], [0.0, 11.05, 12.1], [3.32, 6.61, 12.04], [3.32, 4.83, 12.91], [0.0, 0.34, 12.93], [0.0, 8.37, 13.34], [1.66, 1.7, 13.34], [3.32, 3.06, 13.76], [0.0, 11.91, 13.78], [0.0, 10.14, 14.62], [0.0, 5.65, 14.64], [1.66, 12.32, 14.64], [1.66, 7.83, 14.66], [1.66, 6.07, 15.51], [1.66, 1.58, 15.53], [1.66, 9.61, 15.94], [0.0, 2.94, 15.94], [1.66, 4.3, 16.35], [1.66, 13.15, 16.37], [1.66, 11.38, 17.22], [1.66, 6.9, 17.24], [0.0, 0.23, 17.24], [3.32, 9.07, 17.26], [3.32, 7.31, 18.1], [0.0, 2.82, 18.12], [0.0, 10.85, 18.53], [1.66, 4.18, 18.53], [3.32, 5.55, 18.95], [0.0, 1.06, 18.97], [-0.0, 12.64, 19.85], [3.32, 8.15, 19.8], [1.66, 1.49, 19.82], [1.66, 10.35, 19.83], [1.66, 8.59, 20.66], [1.66, 4.08, 20.76], [1.66, 12.07, 21.18], [3.32, 5.52, 21.09], [1.66, 6.82, 21.51], [1.66, 2.28, 21.54], [1.66, 0.54, 22.43], [1.66, 9.34, 22.35], [-0.0, 2.64, 22.44], [-0.0, 11.61, 22.55], [3.32, 9.91, 23.39], [3.32, 5.51, 23.27], [-0.0, 0.07, 23.82], [1.66, 7.1, 23.68], [3.32, 8.26, 24.29], [3.32, 3.82, 23.86], [1.66, 3.38, 24.65], [1.66, 10.47, 24.62], [1.66, 6.72, 36.32], [3.31, 8.39, 35.15], [1.65, 6.72, 33.87], [3.31, 5.05, 32.6], [1.65, 6.72, 31.34], [3.31, 8.4, 30.02], [1.65, 6.73, 28.73], [3.31, 8.4, 27.39], [1.65, 6.48, 26.29], [1.66, 3.38, 36.32], [3.31, 5.05, 35.15], [1.65, 3.39, 33.87], [3.31, 1.72, 32.6], [1.65, 3.39, 31.34], [3.31, 5.06, 30.08], [1.65, 3.37, 28.83], [3.31, 5.0, 27.56], [1.65, 3.41, 26.38], [1.66, 0.05, 36.32], [3.31, 1.72, 35.15], [1.65, 0.05, 33.87], [3.31, 11.72, 32.6], [1.65, 0.05, 31.34], [3.31, 1.71, 30.07], [1.65, 0.07, 28.75], [3.31, 1.73, 27.53], [1.65, 0.12, 26.22], [1.66, 10.05, 36.32], [3.31, 11.72, 35.15], [1.65, 10.05, 33.87], [3.31, 8.39, 32.6], [1.65, 10.05, 31.34], [3.31, 11.72, 30.05], [1.65, 10.04, 28.72], [3.31, 11.76, 27.51], [1.65, 10.2, 26.22]], "largest_force_eV_per_A": 0.056}, "notes_on_the_results": {"known_limit": "An outer plane is only partly filled on InGaO₃(10-12) (which keeps O₂ of a plane of O₄). Such a face's bare levels may be far from a real surface's, and so may the line-up where the crystals hardly bond. The crystals have begun to react or mix, which the values include, where atoms have lost at least half of their shortest bonds to their own crystal and are bonded to the other: 1 O of InGaO₃ (from In to Si). Against measurements of liquid metals on crystals with a gap, this method's works of separation did worse than predicting no change. They are those of ideal, clean faces, and can be many times the measured ones, above all on diamond, SiC and nitrides.", "warnings": ["Alone, the slab of InGaO₃ has states deep in its gap, as a face that isn't fully reconstructed does. Its bare levels, the dipole and the work may therefore be far from a real surface's.", "The Fermi level has reached r²SCAN's own conduction band, whose carriers hold it back, so the barriers are less sure. The edges are read just behind the relaxed atoms.", "A negative barrier's size isn't reliable, since the edges were corrected after the charge had settled, and the k-mesh misses the band's extremum. It means that there is little or no barrier, and that the other is about the gap.", "The interface has rearranged, moving an atom of O in InGaO₃ by 2.4 Å. The work includes that, and another search could end elsewhere."]}, "run_times": ["structure search with the learned potential PET-MAD and D3 (106 atoms): 368 s on 16 vCPUs (AMD EPYC).", "r²SCAN+rVV10 potentials and edges of a bulk crystal in our DFT code (10 atoms): 6 s on 16 vCPUs (AMD EPYC).", "HSE06 band edges of a bulk crystal in our DFT code (10 atoms): 8 s on 16 vCPUs (AMD EPYC).", "r²SCAN+rVV10 relaxation of a slab in our DFT code, 3 runs (36 to 106 atoms): 86 to 174 s each on 16 vCPUs (AMD EPYC, Intel Xeon).", "r²SCAN+rVV10 single point of a slab in our DFT code, 3 runs (36 to 106 atoms): 32 to 220 s each on 16 vCPUs (AMD EPYC)."]}